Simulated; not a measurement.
{"formula": "Sr6TiO8", "space_group": "Fm-3m", "property": "band gap", "method": {"name": "HSE06, without phonons or spin–orbit coupling, but for the values that name the coupling", "program": "dft"}, "values": {"band_gap_eV": 4.75, "gap_type": "indirect, but nearly direct", "valence_top_at": "X", "conduction_bottom_at": "Γ", "least_direct_gap_eV": 4.77, "least_direct_gap_at": "Γ", "band_gap_with_spin_orbit_eV": 4.75}, "structure": {"cell": {"a": 10.024}, "sites": [["Sr", "24d", 0, 0.25, 0.25], ["Ti", "4a", 0, 0, 0], ["O", "8c", 0.25, 0.25, 0.25], ["O", "24e", 0.203, 0, 0]], "relaxed_in": "r²SCAN", "starting_structure": "a guess, made by putting other elements into a structure that a learned potential had relaxed, and scaling its cell"}, "ground_state": {"method": "r²SCAN", "program": "dft", "energy_above_hull_meV_per_atom": 74, "band_gap_eV": 3.73, "magnetic_order": "none"}, "notes_on_the_results": {"notes": ["Spin–orbit coupling doesn't change the gap in r²SCAN on this structure, and so is taken not to change HSE06's."], "on_the_method": {"known_error": "In our tests on 35 oxides of early transition metals to which it gave over 4 eV, HSE06's gap was always wider than the measured one, mostly an edge of absorption, by 1.0 eV on average."}}, "run_times": {"this_property": ["HSE06 single point with band energies (15 atoms, 3×3×3 k-mesh, bands at 1 k-point): 13 s on 16 vCPUs (AMD EPYC).", "r²SCAN+SOC single point with band energies (15 atoms, 4×4×4 k-mesh, with a search for the band edges over many further k-points): 9 s on 16 vCPUs (AMD EPYC).", "Together these used 5.9 vCPU-minutes.", "Of these, the runs added for a study of the band edges with spin–orbit coupling (methods run: r²SCAN+SOC) used 2.4 vCPU-minutes.", "A calculation may also rest on runs that weren't added for it."]}}